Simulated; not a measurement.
{"material": "P4₂/mnm RuO₂(100) on P2₁/c Ba₂TiO₄(10-1)", "family": "metals on semiconductors and insulators", "design": {"substrate": "Ba2TiO4", "film": "RuO2", "fit": 1}, "method": "One abrupt interface between two stoichiometric slabs in vacuum, at 0 K, with the film strained to the substrate. Indices are on the axes of each space group's standard setting. Each crystal was relaxed beforehand in r²SCAN+rVV10 in VASP. The learned potential PET-MAD ranked its faces and endings, and with D3 chose the arrangement, and but for magnetic metals and some other magnets set the film's thinning and inner displacements and each slab's far face, which DFT holds as they are. r²SCAN+rVV10 in our DFT code (PAW, 480 eV, dipole correction) relaxed up to 6 Å on each side of the interface, and the same atoms of each slab alone, for up to three pairs of endings. The values are those of the pair with the highest work of separation less the cost of its two cuts, which is the potential's less what the bare slabs gain in DFT. Band edges are those of the unstrained bulk crystals in HSE06, plus any spin–orbit shift from r²SCAN in VASP, lined up by the atoms' potentials in each slab's middle, and followed to the interface along any field there.", "check_against_measurements": {"summary": "The barriers were compared with published measurements on 249 pairs, whatever face was measured and with a pair's two barriers related by its measured gap, and were 0.45 eV off for electrons and 0.53 for holes (root mean square), with the largest misses on wide gaps. Their differences between two substrates under one metal beat predicting none, though for electrons only narrowly without the gaps of over 5 eV, but those between two metals on one substrate didn't: they were 0.44 eV off against 0.38, though 70% of those measured at 0.2 eV or more had the right sign. The works were compared with those of 62 pairs, mostly from liquid drops on ceramics or glass and then raised by 28% (the median by which the solid metals' calculated surface energies exceed their liquids' measured surface tensions), and were 0.76 J/m² too high on average, most of all on nitrides, SiC and diamond, and their differences were worse than predicting none (1.04 against 0.54 J/m²). The dipole is unchecked. Where two metals' barriers were calculated to differ by 0.65 eV or more, the measured difference was typically a third of that, so a ranking of metals is the calculation's, and may not hold in real contacts. The 25 electron barriers that were calculated at 0.6 eV or less, with 1.5 eV or more for holes, were 0.5 eV too low on average. About a fifth of the library was added after this comparison: most of its magnets, ordered alloys and semimetals, every crystal of over 24 atoms, and those with Pr, Nd or a noble gas. Eleven electron barriers with those metals, seven of them Cr's, were then 0.77 eV off, or 0.43 without Cr on BN, which was 2.2 eV too low. Three more were stopped unfinished.", "properties": {"electron barrier": {"bar": "missed, with an error in a change of substrate of 0.63 eV, against a bar of 0.40 and 1.31 for predicting no change", "least_change_taken_as_resolved": "0.65 eV"}, "hole barrier": {"bar": "missed, with an error in a change of substrate of 0.80 eV, against a bar of 0.40 and 1.71 for predicting no change", "least_change_taken_as_resolved": "0.8 eV"}}, "failed": {"a barrier's change between two metals on one substrate": "an error of 0.44 eV, against a bar of 0.40 and 0.38 for predicting no change", "work of separation": "an error in a change of 1.04 J/m², against a bar of 0.45 and 0.54 for predicting no change"}}, "known_limit": "Against measurements of liquid metals on crystals with a gap, this method's works of separation did worse than predicting no change. They are those of ideal, clean faces, and can be many times the measured ones, above all on diamond, SiC and nitrides.", "warnings": ["Only those faces of Ba₂TiO₄ that have small cells were tried, so it may have one of lower energy.", "Nothing tests how far the two crystals would react in time, or whether this interface could be grown. Other faces, endings or oxygen contents can give very different values."], "caution": "Some of these results are doubtful; see the notes after them.", "substrate": {"formula": "Ba2TiO4", "space_group": "P2_1/c", "lattice_lengths_A": [6.095, 7.654, 11.82], "face": "(10-1)", "cells_in_the_ending": 1, "outer_planes_before_relaxing": "O₂, O₂ at 1.2 Å, Ba₄Ti₂ at 1.5 Å, O₂ at 1.8 Å (the cut goes through a plane of O₄, and leaves it partly filled, with O₂)", "on_the_relaxed_bare_face": "each element's outermost atom lies at a depth of 0.0 Å for O, 0.5 Å for Ba and 1.2 Å for Ti", "hse06_gap_eV": 5.76, "r2scan_rvv10_gap_without_spin_orbit_coupling_eV": 4.77, "spin_orbit_coupling_included": true, "bare_ionisation_energy_eV": 6.07, "bare_electron_affinity_eV": 0.3}, "film": {"formula": "RuO2", "space_group": "P4_2/mnm", "lattice_lengths_A": [4.469, 4.469, 3.11], "face": "(100)", "cells_in_the_ending": 1, "outer_planes_before_relaxing": "O, Ru at 0.9 Å, O at 1.7 Å, O at 2.2 Å", "on_the_relaxed_bare_face": "each element's outermost atom lies at a depth of 0.0 Å for O and 0.9 Å for Ru", "note": "The lattice lengths are the unstrained crystal's, and the bare levels the strained film's.", "bare_work_function_eV": 5.79}, "fit": "6 cells of RuO₂(100) on 1 of Ba₂TiO₄(10-1), with [01-2] along [010], in 80.3 Å² and 192 atoms; the film is strained by +0.1% and −3.7% in the plane and +2.4% along its normal", "values": {"electron_barrier_eV": 3.42, "hole_barrier_eV": 2.34, "work_of_separation_J_per_m2": 1.38, "shortest_distance_across_A": 1.87, "interface_dipole_eV": 2.07}, "standard_errors": {}, "definitions": {"electron_barrier_eV": "The substrate's conduction edge less the Fermi level.", "hole_barrier_eV": "The Fermi level less the substrate's valence edge.", "work_of_separation_J_per_m2": "The energy to part the interface into two relaxed slabs, with the film still strained.", "shortest_distance_across_A": "The shortest distance between an atom of the substrate and one of the film.", "interface_dipole_eV": "How far joining raises the film's levels against the substrate's, from where a common vacuum level puts them."}, "search": ["the learned potential PET-MAD, with D3's dispersion, relaxed 32 placings, and has a work of separation of 1.37 J/m² for this one", "Ba₂TiO₄ ends, before relaxing and in one cell of its face, in O₂, O₂ at 1.2 Å, Ba₄Ti₂ at 1.5 Å, O₂ at 1.8 Å (the cut goes through a plane of O₄, and leaves it partly filled, with O₂)", "RuO₂ ends, before relaxing and in one cell of its face, in O, Ru at 0.9 Å, O at 1.7 Å, O at 2.2 Å"], "other_endings": [], "bonding": "shortest distance across 1.87 Å (Ru–O, the film's atom first); contacts within 1.17 times their covalent radii and 0.7 Å of both atoms' shortest: Ru–O 3.7 per nm² at 1.87–2.11 Å, O–Ti 1.2 per nm² at 2.12 Å, O–Ba 7.5 per nm² at 2.46–3.01 Å", "structure": {"cell_A": [[7.654, 0.0, 0.0], [0.0, 10.497, 0.0], [0.0, 0.0, 46.08]], "symbols": "O O O O Ba Ba Ti Ti Ba Ba O O O O O O O O Ba Ba Ti Ti Ba Ba O O O O O O O O Ba Ba Ti Ti Ba Ba O O O O O O O O Ba Ba Ti Ti Ba Ba O O O O O O O O Ba Ba Ti Ti Ba Ba O O O O O O O O Ba Ba Ti Ti Ba Ba O O O O O Ru O O Ru O O Ru O O Ru O O Ru O O Ru O O Ru O O Ru O O Ru O O Ru O O Ru O O Ru O O Ru O O Ru O O Ru O O Ru O O Ru O O Ru O O Ru O O Ru O O Ru O O Ru O O Ru O O Ru O O Ru O O Ru O O Ru O O Ru O O Ru O O Ru O O Ru O O Ru O O Ru O O Ru O O Ru O O Ru O", "substrate_atoms": 84, "positions_from_the_learned_potential_A": [[0.94, 0.41, 7.06], [4.83, 2.4, 7.18], [5.27, 5.27, 8.19], [3.7, 9.78, 7.78], [3.8, 7.31, 8.47], [6.05, 0.28, 8.01], [5.72, 3.52, 8.26], [1.97, 10.09, 8.27], [2.19, 2.6, 7.54], [0.02, 6.22, 8.71], [7.55, 3.46, 8.22], [1.31, 8.5, 8.85], [1.93, 0.83, 9.64], [5.3, 2.92, 9.93], [2.4, 5.77, 9.9], [5.89, 7.61, 9.97], [6.22, 10.44, 10.81], [7.56, 5.06, 11.13], [0.02, 2.29, 11.1], [4.98, 5.15, 11.27], [5.53, 8.81, 11.28], [1.67, 5.25, 11.47], [1.2, 8.9, 11.47], [3.81, 1.31, 11.48], [3.76, 8.92, 11.49], [2.44, 3.67, 11.92], [2.03, 6.48, 12.77], [6.31, 8.31, 12.87], [1.34, 0.73, 12.9], [5.62, 2.57, 13.0], [5.21, 5.36, 13.94], [3.91, 0.06, 14.2], [3.83, 7.77, 14.26], [6.45, 0.15, 14.3], [5.97, 3.74, 14.34], [2.14, 0.24, 14.47], [2.62, 3.82, 14.51], [0.0, 6.7, 14.55], [0.08, 3.91, 14.61], [1.38, 9.12, 14.87], [1.79, 1.41, 15.81], [5.17, 3.25, 15.91], [2.49, 6.16, 15.94], [5.86, 8.0, 16.04], [6.27, 0.29, 16.98], [7.57, 5.49, 17.24], [7.65, 2.7, 17.3], [5.03, 5.58, 17.35], [5.51, 9.17, 17.39], [1.69, 5.67, 17.51], [1.21, 9.25, 17.55], [3.82, 1.64, 17.59], [3.74, 9.34, 17.65], [2.44, 4.05, 17.91], [2.03, 6.84, 18.85], [6.31, 8.68, 18.95], [1.34, 1.09, 18.99], [5.62, 2.93, 19.08], [5.13, 5.64, 20.12], [3.95, 0.6, 20.13], [3.85, 8.05, 20.42], [6.5, 0.55, 20.33], [5.98, 4.05, 20.47], [2.19, 0.48, 20.46], [2.59, 4.23, 20.7], [7.64, 7.05, 20.57], [0.07, 4.33, 20.71], [1.49, 9.31, 20.64], [1.69, 1.49, 21.88], [5.42, 3.41, 22.08], [1.99, 6.5, 22.26], [6.19, 7.87, 22.65], [6.47, 0.34, 22.92], [0.22, 5.54, 24.57], [0.06, 2.67, 23.4], [5.37, 5.74, 23.78], [5.47, 9.38, 23.39], [1.93, 5.66, 23.91], [1.5, 9.06, 23.53], [3.87, 1.71, 23.31], [3.9, 9.61, 22.55], [2.5, 4.04, 23.3], [2.84, 7.17, 24.71], [4.98, 9.51, 25.15], [7.45, 6.26, 39.02], [5.84, 5.86, 38.1], [6.56, 7.53, 37.25], [6.57, 4.89, 36.67], [0.69, 5.05, 35.8], [5.01, 6.97, 34.92], [7.56, 6.1, 34.38], [5.81, 5.91, 33.5], [6.62, 7.44, 32.58], [6.61, 4.82, 32.13], [0.7, 5.04, 31.22], [5.03, 6.96, 30.33], [7.58, 6.07, 29.76], [5.8, 5.92, 28.88], [6.6, 7.51, 28.02], [6.58, 4.86, 27.43], [0.73, 4.91, 26.53], [5.16, 6.84, 25.97], [7.45, 1.01, 39.02], [5.84, 0.62, 38.1], [6.56, 2.28, 37.25], [6.57, 10.14, 36.67], [0.69, 10.3, 35.8], [5.01, 1.72, 34.92], [7.56, 0.85, 34.38], [5.81, 0.67, 33.5], [6.62, 2.19, 32.58], [6.61, 10.07, 32.13], [0.71, 10.26, 31.21], [5.0, 1.7, 30.35], [7.56, 0.83, 29.82], [5.8, 0.65, 28.94], [6.58, 2.25, 28.16], [6.6, 10.14, 27.48], [0.74, 10.29, 26.68], [4.83, 2.04, 25.64], [4.9, 4.51, 39.02], [3.29, 4.11, 38.1], [4.01, 5.78, 37.25], [4.02, 3.14, 36.67], [5.79, 3.3, 35.8], [2.46, 5.22, 34.92], [5.01, 4.35, 34.38], [3.25, 4.16, 33.5], [4.06, 5.69, 32.58], [4.06, 3.07, 32.13], [5.8, 3.28, 31.22], [2.46, 5.23, 30.36], [5.02, 4.35, 29.79], [3.22, 4.19, 28.95], [3.99, 5.77, 28.1], [4.0, 3.1, 27.59], [5.81, 3.19, 26.78], [2.59, 4.98, 25.79], [4.9, 9.76, 39.02], [3.29, 9.36, 38.1], [4.01, 0.53, 37.25], [4.02, 8.39, 36.67], [5.79, 8.55, 35.8], [2.46, 10.47, 34.92], [5.01, 9.6, 34.38], [3.25, 9.41, 33.5], [4.06, 0.44, 32.58], [4.06, 8.32, 32.13], [5.82, 8.51, 31.2], [2.48, 10.44, 30.32], [5.02, 9.55, 29.78], [3.26, 9.38, 28.87], [4.04, 0.47, 27.98], [4.0, 8.35, 27.41], [5.81, 8.56, 26.57], [2.12, 0.48, 25.44], [2.34, 2.76, 39.02], [0.74, 2.36, 38.1], [1.46, 4.03, 37.25], [1.47, 1.39, 36.67], [3.24, 1.55, 35.8], [7.56, 3.47, 34.92], [2.46, 2.6, 34.38], [0.7, 2.42, 33.5], [1.51, 3.94, 32.58], [1.51, 1.32, 32.13], [3.25, 1.52, 31.22], [7.56, 3.47, 30.37], [2.45, 2.61, 29.84], [0.7, 2.44, 28.98], [1.43, 4.04, 28.1], [1.46, 1.38, 27.58], [3.2, 1.56, 26.71], [7.49, 3.3, 25.86], [2.34, 8.01, 39.02], [0.74, 7.61, 38.1], [1.46, 9.28, 37.25], [1.47, 6.64, 36.67], [3.24, 6.8, 35.8], [7.56, 8.72, 34.92], [2.46, 7.85, 34.38], [0.7, 7.66, 33.5], [1.51, 9.19, 32.58], [1.51, 6.57, 32.13], [3.26, 6.79, 31.21], [7.59, 8.68, 30.31], [2.48, 7.81, 29.75], [0.71, 7.62, 28.85], [1.5, 9.22, 27.98], [1.46, 6.6, 27.33], [3.3, 6.7, 26.55], [7.54, 8.93, 25.63]], "relaxed_positions_A": [[0.94, 0.41, 7.06], [4.83, 2.4, 7.18], [5.27, 5.27, 8.19], [3.7, 9.78, 7.78], [3.8, 7.31, 8.47], [6.05, 0.28, 8.01], [5.72, 3.52, 8.26], [1.97, 10.09, 8.27], [2.19, 2.6, 7.54], [0.02, 6.22, 8.71], [7.55, 3.46, 8.22], [1.31, 8.5, 8.85], [1.93, 0.83, 9.64], [5.3, 2.92, 9.93], [2.4, 5.77, 9.9], [5.89, 7.61, 9.97], [6.22, 10.44, 10.81], [7.56, 5.06, 11.13], [0.02, 2.29, 11.1], [4.98, 5.15, 11.27], [5.53, 8.81, 11.28], [1.67, 5.25, 11.47], [1.2, 8.9, 11.47], [3.81, 1.31, 11.48], [3.76, 8.92, 11.49], [2.44, 3.67, 11.92], [2.03, 6.48, 12.77], [6.31, 8.31, 12.87], [1.34, 0.73, 12.9], [5.62, 2.57, 13.0], [5.21, 5.36, 13.94], [3.91, 0.06, 14.2], [3.83, 7.77, 14.26], [6.45, 0.15, 14.3], [5.97, 3.74, 14.34], [2.14, 0.24, 14.47], [2.62, 3.82, 14.51], [0.0, 6.7, 14.55], [0.08, 3.91, 14.61], [1.38, 9.12, 14.87], [1.79, 1.41, 15.81], [5.17, 3.25, 15.91], [2.49, 6.16, 15.94], [5.86, 8.0, 16.04], [6.27, 0.29, 16.98], [7.57, 5.49, 17.24], [7.65, 2.7, 17.3], [5.03, 5.58, 17.35], [5.51, 9.17, 17.39], [1.69, 5.67, 17.51], [1.21, 9.25, 17.55], [3.82, 1.64, 17.59], [3.74, 9.34, 17.65], [2.44, 4.05, 17.91], [2.03, 6.84, 18.85], [6.31, 8.68, 18.95], [1.34, 1.09, 18.99], [5.62, 2.93, 19.08], [5.13, 5.64, 20.14], [3.94, 0.6, 20.15], [3.86, 8.06, 20.4], [6.5, 0.55, 20.29], [5.98, 4.06, 20.47], [2.18, 0.49, 20.46], [2.59, 4.24, 20.68], [7.65, 7.05, 20.54], [0.08, 4.34, 20.69], [1.48, 9.31, 20.65], [1.7, 1.5, 21.88], [5.44, 3.43, 22.1], [1.99, 6.53, 22.28], [6.24, 7.9, 22.64], [6.47, 0.34, 22.9], [0.21, 5.53, 24.58], [0.08, 2.67, 23.4], [5.36, 5.77, 23.73], [5.5, 9.38, 23.4], [1.93, 5.66, 23.91], [1.48, 9.06, 23.46], [3.89, 1.71, 23.25], [3.92, 9.58, 22.58], [2.51, 4.05, 23.3], [2.87, 7.19, 24.72], [4.99, 9.54, 25.17], [7.43, 6.24, 39.0], [5.83, 5.85, 38.08], [6.55, 7.51, 37.23], [6.56, 4.87, 36.64], [0.68, 5.03, 35.78], [5.0, 6.95, 34.89], [7.55, 6.08, 34.35], [5.79, 5.9, 33.48], [6.6, 7.42, 32.56], [6.6, 4.81, 32.11], [0.69, 5.01, 31.2], [5.03, 6.92, 30.31], [7.58, 6.04, 29.74], [5.79, 5.89, 28.86], [6.57, 7.5, 28.0], [6.54, 4.85, 27.39], [0.7, 4.91, 26.54], [5.18, 6.82, 25.95], [7.43, 0.99, 39.0], [5.83, 0.6, 38.08], [6.55, 2.26, 37.23], [6.56, 10.12, 36.64], [0.68, 10.28, 35.78], [5.0, 1.7, 34.89], [7.55, 0.83, 34.35], [5.79, 0.65, 33.48], [6.6, 2.18, 32.56], [6.6, 10.05, 32.11], [0.7, 10.23, 31.19], [4.99, 1.67, 30.32], [7.55, 0.8, 29.81], [5.79, 0.62, 28.92], [6.57, 2.24, 28.16], [6.62, 10.1, 27.46], [0.76, 10.26, 26.67], [4.84, 1.98, 25.63], [4.88, 4.49, 39.0], [3.28, 4.1, 38.08], [4.0, 5.76, 37.23], [4.01, 3.12, 36.64], [5.78, 3.28, 35.78], [2.45, 5.2, 34.89], [5.0, 4.33, 34.35], [3.24, 4.15, 33.48], [4.05, 5.68, 32.56], [4.05, 3.06, 32.11], [5.79, 3.26, 31.2], [2.46, 5.2, 30.33], [5.0, 4.32, 29.77], [3.2, 4.17, 28.92], [3.96, 5.76, 28.07], [3.96, 3.07, 27.54], [5.8, 3.15, 26.76], [2.56, 4.99, 25.82], [4.88, 9.74, 39.0], [3.28, 9.35, 38.08], [4.0, 0.51, 37.23], [4.01, 8.37, 36.64], [5.78, 8.53, 35.78], [2.45, 10.45, 34.89], [5.0, 9.58, 34.35], [3.24, 9.4, 33.48], [4.05, 0.43, 32.56], [4.05, 8.3, 32.11], [5.81, 8.48, 31.19], [2.47, 10.42, 30.29], [5.02, 9.52, 29.76], [3.26, 9.36, 28.87], [4.04, 0.45, 27.98], [3.99, 8.35, 27.39], [5.8, 8.55, 26.54], [2.07, 0.54, 25.35], [2.33, 2.74, 39.0], [0.72, 2.35, 38.08], [1.44, 4.01, 37.23], [1.45, 1.37, 36.64], [3.23, 1.54, 35.78], [7.55, 3.45, 34.89], [2.45, 2.58, 34.35], [0.69, 2.4, 33.48], [1.5, 3.93, 32.56], [1.5, 1.31, 32.11], [3.25, 1.49, 31.2], [7.55, 3.45, 30.35], [2.44, 2.58, 29.83], [0.68, 2.42, 28.96], [1.41, 4.03, 28.09], [1.45, 1.36, 27.58], [3.19, 1.51, 26.69], [7.52, 3.26, 25.87], [2.33, 7.99, 39.0], [0.72, 7.6, 38.08], [1.44, 9.26, 37.23], [1.45, 6.62, 36.64], [3.23, 6.78, 35.78], [7.55, 8.7, 34.89], [2.45, 7.83, 34.35], [0.69, 7.65, 33.48], [1.5, 9.17, 32.56], [1.5, 6.55, 32.11], [3.25, 6.75, 31.19], [7.58, 8.65, 30.29], [2.49, 7.77, 29.73], [0.69, 7.6, 28.83], [1.48, 9.19, 28.01], [1.44, 6.59, 27.3], [3.29, 6.73, 26.55], [7.54, 8.88, 25.63]], "largest_force_eV_per_A": 0.024}, "notes_on_the_results": {"warnings": ["Ba₂TiO₄'s bare levels, and so the dipole, are those of its partly filled plane, and may be far from a real surface's. So may the line-up, where the crystals hardly bond.", "The joined cell has rearranged, moving an atom of O in Ba₂TiO₄ by 1.4 Å, and another search could end elsewhere.", "Alone, the slab of Ba₂TiO₄ has rearranged, moving an atom of Ba by 1.3 Å. Its bare levels are that slab's, and the work is measured against it."]}, "run_times": ["structure search with the learned potential PET-MAD and D3 (192 atoms): 750 s on 16 vCPUs (AMD EPYC).", "r²SCAN+rVV10 potentials and edges of a bulk crystal in our DFT code (28 atoms): 15 s on 16 vCPUs (AMD EPYC).", "HSE06 band edges of a bulk crystal in our DFT code (28 atoms): 9 s on 60 vCPUs (AMD EPYC).", "r²SCAN+rVV10 relaxation of a slab in our DFT code, 3 runs (84 to 192 atoms): 78 to 648 s each on 16 vCPUs (AMD EPYC, Intel Xeon).", "r²SCAN+rVV10 single point of a slab in our DFT code (192 atoms): 324 s on 60 vCPUs (Intel Xeon).", "r²SCAN+rVV10 single point of a slab in our DFT code, 2 runs (84 to 108 atoms): 112 to 239 s each on 16 vCPUs (AMD EPYC)."]}